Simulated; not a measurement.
{"formula": "V5Ru2", "space_group": "C2/m", "property": "orbital make-up of the electronic states", "method": {"name": "r²SCAN, with Löwdin's projections of the states", "program": "our DFT code", "known_error": "In our tests on 61 crystals, our DFT code and VASP agreed within 0.05 eV on a centre and 1 point on a share nine times in ten, but another choice of orbitals often changes a share by 10 to 60% of itself, and typically moves a centre by 0.1 eV, or by 0.3 for an early metal's d and 0.7 for a metal's p."}, "notes": ["Our DFT code projects the states on free atoms' orbitals, made orthogonal by Löwdin's method, and our own script averages over energy, so counts and shares are approximate.", "A shell's centre is the mean energy of the middle 80% of its filled states, over all its element's atoms, and its marks are the means around their 10% and 90% points. Its count includes its share of the bonds, so a formally empty shell has one too.", "Energies are from the Fermi level, and states are counted down to −12 eV, or −17 for V 3d. A shell may have gaps between its marks, so its centre is a mean and needn't be a level. Weight in a distant band can pull a mark far out, and the centre too.", "Densities of states are of both spins, and are converged to about 5%, except beside narrow peaks and in dips. Those at the Fermi level are averaged over about 0.1 eV, so beside a steep edge they take in its tail.", "The rest of the states lies in shells that aren't named, such as most elements' outer s, or in no orbital, as between the atoms. Most metals' empty p shells aren't projected on, so their neighbours' counts and shares take in part of that weight."], "structure": {"cell": {"a": 9.469, "b": 2.963, "c": 6.638, "beta": 98.16}, "sites": [["V", "2a", 0, 0, 0], ["V", "4i", 0.1446, 0, 0.4261], ["V", "4i", 0.2852, 0, 0.8582], ["Ru", "4i", 0.4288, 0, 0.286]], "relaxed_in": "r²SCAN", "starting_structure": "a guess, made by putting other elements into another crystal's structure, and relaxing or resizing it with learned potentials"}, "values": {"filled_shells": {"V 3d": {"electrons_per_atom": 3.9, "centre_eV": -1.99, "lower_mark_eV": -4.2, "upper_mark_eV": -0.5}, "Ru 4d": {"electrons_per_atom": 7.3, "centre_eV": -3.41, "lower_mark_eV": -4.8, "upper_mark_eV": -1.7}}, "states_at_the_fermi_level_per_eV_per_atom": 0.61, "mean_states_per_eV_per_atom_in_ranges_from_the_fermi_level": {"−1.5 to 0 eV": 0.98, "−0.3 to 0 eV": 0.63, "0 to 0.3 eV": 0.59, "0 to 1.5 eV": 1.23}, "shares_at_the_fermi_level_percent": {"V 3d": 75, "Ru 4d": 13, "the rest": 13}, "states_at_the_fermi_level_per_eV_per_atom_of_its_element": {"V 3d": 0.64, "Ru 4d": 0.27}}, "ground_state": {"method": "r²SCAN", "program": "our DFT code", "energy_above_hull_meV_per_atom": 0, "magnetic_order": "none"}, "notes_on_the_results": {"notes": ["Within 1.5 eV of the Fermi level the density of states, per eV and atom and averaged over about 0.1 eV, is highest (2.05) at +1.40 eV. Within 1.5 eV of the Fermi level it is lowest (0.58) at +0.10 eV."]}, "run_times": {"this_property": ["Our DFT code, r²SCAN single point with density of states (7 atoms, 1,014 k-points, 5,290-point k-mesh for the density of states): 34 s on 16 vCPUs (AMD EPYC)."]}}